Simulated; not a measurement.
{"formula": "Nb3AsP6O24", "space_group": "R3", "property": "surface energy and band edges", "of": {"face": "(1 0 -1 4)", "terminations": ["NbAsO4, with O at 0.31 Å beneath it as cut", "Nb2O3, with 2 O at 0.20 Å beneath it as cut"]}, "method": {"name": "r²SCAN on a slab", "program": "dft"}, "notes": ["The cut breaks 5.6 Nb–O (1.93 to 1.97 Å) and 1.9 As–O (2.21 Å) bonds per nm², for the two new faces together.", "The slab's two sides differ, so its energy and stress are their means, and any pair of numbers is in the order of the terminations.", "The slab is bare and stoichiometric. A learned potential (PET-OMat) chose its cut.", "The remaining notes are on the crystal's structure and ground state.", "The gap in r²SCAN is typically 20 to 30% too narrow, by our tests."], "caution": "Some of these results are doubtful; see the notes after them.", "values": {"mean_surface_energy_J_per_m2": null, "ionisation_energy_eV": null, "electron_affinity_eV": null}, "structure": {"cell": {"a": 8.66, "c": 22.363}, "sites": [["Nb", "3a", 0, 0, 0], ["Nb", "3a", 0, 0, 0.2161], ["Nb", "3a", 0, 0, 0.4956], ["As", "3a", 0, 0, 0.7098], ["P", "9b", 0.0089, 0.7293, 0.1059], ["P", "9b", 0.0543, 0.3866, 0.2735], ["O", "9b", 0.0207, 0.1952, 0.5493], ["O", "9b", 0.02, 0.8307, 0.1639], ["O", "9b", 0.069, 0.8625, 0.053], ["O", "9b", 0.0799, 0.8396, 0.7645], ["O", "9b", 0.1456, 0.4718, 0.9299], ["O", "9b", 0.1565, 0.6788, 0.113], ["O", "9b", 0.1797, 0.4495, 0.6199], ["O", "9b", 0.1858, 0.4516, 0.3247]], "relaxed_in": "r²SCAN", "starting_structure": "a guess, made by putting other elements into another crystal's structure, and relaxing or resizing it with learned potentials", "slab": {"atoms": 170, "thickness_A": 22.4, "surface_cell": {"a": 8.66, "b": 12.47, "gamma": 90.0}}}, "ground_state": {"method": "r²SCAN", "program": "dft", "energy_above_hull_meV_per_atom": 0, "magnetic_order": "none"}, "notes_on_the_results": {"notes": ["As cut, the slab has an electric field inside, from a polar cut or from charge that passes between its sides, and it wasn't relaxed. Another termination of this face needn't have one. Such a field tilts a slab's levels, and makes its energy depend on its thickness. So its figures are unreliable, and none is given as a value."], "on_the_method": {"known_error": "None applies, since it gives no value."}}, "run_times": {"this_property": ["The learned potential PET-OMat, first guess at the structure, which DFT may not use (34 atoms): 11 s on 4 vCPUs (Intel Xeon).", "The learned potential PET-OMat, screening and relaxations of candidate slabs, 6 runs: from 2.9 min (at most 128 atoms, 1 face) to 13 min (at most 128 atoms, 9 faces) on 16 vCPUs, summing to 40 min.", "r²SCAN single point, 20 runs: from 18 s (68 atoms, 9 k-points, cell with vacuum) to 12 min (170 atoms, 35 k-points, cell with vacuum) on 16 vCPUs, summing to 73 min.", "r²SCAN single point, 5 runs (34 atoms): from 39 s to 58 s (both of those: 36 k-points) on 4 vCPUs (AMD EPYC), summing to 4.2 min.", "r²SCAN relaxation in a fixed cell, 3 runs (cell with vacuum): from 30 s (68 atoms, 4 k-points, 8 steps) to 1.9 min (102 atoms, 25 k-points, 8 steps) on 16 vCPUs (AMD EPYC), summing to 2.9 min.", "r²SCAN single point with band energies (102 atoms, 49 k-points, bands at 8 k-points, cell with vacuum): 2.5 min on 16 vCPUs (AMD EPYC).", "r²SCAN single point with band energies, 2 runs (34 atoms, bands at 1 k-point): 18 s (16 k-points) and 23 s (25 k-points) on 4 vCPUs (AMD EPYC).", "HSE06 single point with band energies (34 atoms, 25 k-points, bands at 2 k-points): 77 s on 16 vCPUs (AMD EPYC).", "HSE06 single point (68 atoms, 9 k-points, cell with vacuum): 2.4 min on 16 vCPUs (AMD EPYC).", "Together these used 33 vCPU-hours.", "These runs were for 6 cuts of its faces together."]}}